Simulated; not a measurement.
{"series": "W clusters on bare IrO₂(110)", "what_changes": "the number of atoms", "about": "These values are gathered from the members' own records, and the series may have further members that aren't given here. A pair of members is compared in the methods that have both. The methods disagree on it if two put it in opposite orders, each by more than any stated margin, and it's otherwise too close to tell if one is within that margin. Signs are counted likewise. A percentage is null where the mean size is within the margin. Agreement between methods doesn't show that they're right.", "quantities": [{"quantity": "binding of the last atom, against a lone adatom, in eV", "methods_and_checks": ["Slab DFT in our DFT code, on the lowest flat and heaped clusters that a search with learned potentials and DFT found. Each semilocal method relaxed those, and any hybrid's or VASP's values are single points. A positive binding is a gain. One that breaks or much stretches a bond of the slab counts as reacted, and is used only where no other was found, or where most clusters react. A cluster is heaped if an atom sits on top of others, or stands over 1.2 Å above one and clearly further from the slab, so an upright one counts. Any other is called flat, and can be tilted, puckered or even three-dimensional. Either may be a saddle. This method missed our own marks against measurements. In r²SCAN+rVV10, dimers' binding on metals had a median error of 47% (0.09 eV; always guessing the measured median gives 34%), too strong in 6 of 14, with the right sign in 10 of 11 changes over 0.1 eV. Lone atoms' binding, nearly all on metals, had a median error of 26% (0.53 eV; always guessing the measured median gives 15%), too strong in 21 of 26, with the right sign in 48 of 62 changes over 0.1 eV. Whether the flat cluster of six is the lower gave the observed wetting in 50 of 59 pairs, and wrongly said 'wets' in 9 and 'does not wet' in 0, while guessing that metals alone are wetted gets 50. No nitride, silica or passivated face was among these. The search can miss a form's lowest cluster, and the slab, its mesh or a sheet's cell can be too small. A search of twice the effort from another seed, on 25 random pairs whose surface mostly stays intact, ended over 0.1 eV lower for 8 of 129 structures and as much higher for 1 (by at most 1.2 eV, or 11% of that one's binding against free atoms). It found 6 forms that the first hadn't, and missed 3. With a denser mesh (and a metal one layer thicker) or a wider sheet, the binding per atom of 12 clusters of four against free atoms moved by at most 0.09 eV (2%). Heaped less flat moved by at most 0.11 eV (10% of its mean size), but for one case whose new search missed the lowest heap, by 2.0 eV."], "members": [{"member": "2 atoms", "note": "Its own record lists doubts.", "r²SCAN+rVV10": 0.88}, {"member": "3 atoms", "note": "A reacted structure lies 4.7 eV lower in r²SCAN+rVV10. Its own record lists doubts.", "r²SCAN+rVV10": -0.07}, {"member": "4 atoms", "note": "A reacted structure lies 5.9 eV lower in r²SCAN+rVV10. Its own record lists doubts.", "r²SCAN+rVV10": 0.34}, {"member": "5 atoms", "note": "A reacted structure lies 3.8 eV lower in r²SCAN+rVV10. Its own record lists doubts.", "r²SCAN+rVV10": 0.69}, {"member": "6 atoms", "note": "A reacted structure lies 4.4 eV lower in r²SCAN+rVV10. Its own record lists doubts.", "r²SCAN+rVV10": -0.16}]}, {"quantity": "energy per atom over the bulk metal, in eV", "methods_and_checks": ["Slab DFT in our DFT code, on the lowest flat and heaped clusters that a search with learned potentials and DFT found. Each semilocal method relaxed those, and any hybrid's or VASP's values are single points. A positive binding is a gain. One that breaks or much stretches a bond of the slab counts as reacted, and is used only where no other was found, or where most clusters react. A cluster is heaped if an atom sits on top of others, or stands over 1.2 Å above one and clearly further from the slab, so an upright one counts. Any other is called flat, and can be tilted, puckered or even three-dimensional. Either may be a saddle. This method missed our own marks against measurements. In r²SCAN+rVV10, dimers' binding on metals had a median error of 47% (0.09 eV; always guessing the measured median gives 34%), too strong in 6 of 14, with the right sign in 10 of 11 changes over 0.1 eV. Lone atoms' binding, nearly all on metals, had a median error of 26% (0.53 eV; always guessing the measured median gives 15%), too strong in 21 of 26, with the right sign in 48 of 62 changes over 0.1 eV. Whether the flat cluster of six is the lower gave the observed wetting in 50 of 59 pairs, and wrongly said 'wets' in 9 and 'does not wet' in 0, while guessing that metals alone are wetted gets 50. No nitride, silica or passivated face was among these. The search can miss a form's lowest cluster, and the slab, its mesh or a sheet's cell can be too small. A search of twice the effort from another seed, on 25 random pairs whose surface mostly stays intact, ended over 0.1 eV lower for 8 of 129 structures and as much higher for 1 (by at most 1.2 eV, or 11% of that one's binding against free atoms). It found 6 forms that the first hadn't, and missed 3. With a denser mesh (and a metal one layer thicker) or a wider sheet, the binding per atom of 12 clusters of four against free atoms moved by at most 0.09 eV (2%). Heaped less flat moved by at most 0.11 eV (10% of its mean size), but for one case whose new search missed the lowest heap, by 2.0 eV."], "members": [{"member": "2 atoms", "note": "Its own record lists doubts.", "r²SCAN+rVV10": 1.04, "RPBE": 1.26, "PBEsol": 1.25}, {"member": "3 atoms", "note": "A reacted structure lies 4.7 eV lower in r²SCAN+rVV10. Its own record lists doubts.", "r²SCAN+rVV10": 1.21, "RPBE": 1.44, "PBEsol": 1.45}, {"member": "4 atoms", "note": "A reacted structure lies 5.9 eV lower in r²SCAN+rVV10. Its own record lists doubts.", "r²SCAN+rVV10": 1.19, "RPBE": 1.26, "PBEsol": 1.36}, {"member": "5 atoms", "note": "A reacted structure lies 3.8 eV lower in r²SCAN+rVV10. Its own record lists doubts.", "r²SCAN+rVV10": 1.11, "RPBE": 1.22, "PBEsol": 1.26}, {"member": "6 atoms", "note": "A reacted structure lies 4.4 eV lower in r²SCAN+rVV10. Its own record lists doubts.", "r²SCAN+rVV10": 1.2, "RPBE": 1.31, "PBEsol": 1.32}], "agreement": {"margin": 0.04, "all methods": {"on_each_member's_sign": {"agree": 5, "disagree": 0}, "on_each_pair's_order": {"agree": 4, "disagree": 0, "too_close_to_tell": 6}}, "RPBE against r²SCAN+rVV10": {"on_each_member's_sign": {"agree": 5, "disagree": 0}, "on_each_pair's_order": {"agree": 4, "disagree": 0, "too_close_to_tell": 6}, "mean_difference": 0.148, "mean_absolute_difference_as_percent_of_the_mean_size": 12.9, "mean_absolute_difference_in_changes_between_members_as_percent_of_their_mean_size": 100.0}, "PBEsol against r²SCAN+rVV10": {"on_each_member's_sign": {"agree": 5, "disagree": 0}, "on_each_pair's_order": {"agree": 6, "disagree": 0, "too_close_to_tell": 4}, "mean_difference": 0.178, "mean_absolute_difference_as_percent_of_the_mean_size": 15.5, "mean_absolute_difference_in_changes_between_members_as_percent_of_their_mean_size": 69.8}}}, {"quantity": "heaped less flat, for the whole cluster (positive if flat is lower), in eV", "methods_and_checks": ["Slab DFT in our DFT code, on the lowest flat and heaped clusters that a search with learned potentials and DFT found. Each semilocal method relaxed those, and any hybrid's or VASP's values are single points. A positive binding is a gain. One that breaks or much stretches a bond of the slab counts as reacted, and is used only where no other was found, or where most clusters react. A cluster is heaped if an atom sits on top of others, or stands over 1.2 Å above one and clearly further from the slab, so an upright one counts. Any other is called flat, and can be tilted, puckered or even three-dimensional. Either may be a saddle. This method missed our own marks against measurements. In r²SCAN+rVV10, dimers' binding on metals had a median error of 47% (0.09 eV; always guessing the measured median gives 34%), too strong in 6 of 14, with the right sign in 10 of 11 changes over 0.1 eV. Lone atoms' binding, nearly all on metals, had a median error of 26% (0.53 eV; always guessing the measured median gives 15%), too strong in 21 of 26, with the right sign in 48 of 62 changes over 0.1 eV. Whether the flat cluster of six is the lower gave the observed wetting in 50 of 59 pairs, and wrongly said 'wets' in 9 and 'does not wet' in 0, while guessing that metals alone are wetted gets 50. No nitride, silica or passivated face was among these. The search can miss a form's lowest cluster, and the slab, its mesh or a sheet's cell can be too small. A search of twice the effort from another seed, on 25 random pairs whose surface mostly stays intact, ended over 0.1 eV lower for 8 of 129 structures and as much higher for 1 (by at most 1.2 eV, or 11% of that one's binding against free atoms). It found 6 forms that the first hadn't, and missed 3. With a denser mesh (and a metal one layer thicker) or a wider sheet, the binding per atom of 12 clusters of four against free atoms moved by at most 0.09 eV (2%). Heaped less flat moved by at most 0.11 eV (10% of its mean size), but for one case whose new search missed the lowest heap, by 2.0 eV."], "members": [{"member": "3 atoms", "note": "A reacted structure lies 4.7 eV lower in r²SCAN+rVV10. Its own record lists doubts.", "r²SCAN+rVV10": 1.33, "RPBE": 0.5, "PBEsol": 1.12}, {"member": "4 atoms", "note": "A reacted structure lies 5.9 eV lower in r²SCAN+rVV10. Its own record lists doubts.", "r²SCAN+rVV10": 0.0, "RPBE": -0.36, "PBEsol": -0.1}, {"member": "5 atoms", "note": "A reacted structure lies 3.8 eV lower in r²SCAN+rVV10. Its own record lists doubts.", "r²SCAN+rVV10": -0.67, "PBEsol": -0.78}, {"member": "6 atoms", "note": "A reacted structure lies 4.4 eV lower in r²SCAN+rVV10. Its own record lists doubts.", "r²SCAN+rVV10": -0.31, "RPBE": -0.74, "PBEsol": -0.65}], "agreement": {"margin": 0.05, "all methods": {"on_each_member's_sign": {"agree": 3, "disagree": 0, "too_close_to_tell": 1}, "on_each_pair's_order": {"agree": 6, "disagree": 0}}, "PBEsol against r²SCAN+rVV10": {"on_each_member's_sign": {"agree": 3, "disagree": 0, "too_close_to_tell": 1}, "on_each_pair's_order": {"agree": 6, "disagree": 0}, "mean_difference": -0.19, "mean_absolute_difference_as_percent_of_the_mean_size": 32.9, "mean_absolute_difference_in_changes_between_members_as_percent_of_their_mean_size": 13.0}, "RPBE against r²SCAN+rVV10": {"on_each_member's_sign": {"agree": 2, "disagree": 0, "too_close_to_tell": 1}, "on_each_pair's_order": {"agree": 3, "disagree": 0}, "mean_difference": -0.54, "mean_absolute_difference_as_percent_of_the_mean_size": 98.8, "mean_absolute_difference_in_changes_between_members_as_percent_of_their_mean_size": 28.7}}}]}